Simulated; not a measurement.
{"series": "Adsorption of the compounds MMe3 on Si(111), with one F on each top Si atom", "what_changes": "the central atom M", "about": "These values are gathered from the members' own records, and the series may have further members that aren't given here. A pair of members is compared in the methods that have both. The methods disagree on it if two put it in opposite orders, each by more than any stated margin, and it's otherwise too close to tell if one is within that margin. Signs are counted likewise. A percentage is null where the mean size is within the margin. Agreement between methods doesn't show that they're right.", "quantities": [{"quantity": "adsorption energy, in eV", "methods_and_checks": ["Plane-wave PAW DFT, with one adsorbate in a periodic slab's cell. A learned potential proposed the poses, r²SCAN+rVV10 relaxed the best, and the other functionals took its lowest structure, which they relaxed again on metals and left as it was elsewhere, so another form may be lower in them. Each value is for the lowest structure found in which the adsorbate stays whole, counted from the clean slab and the free adsorbate, and is negative for binding. A member that reacted in every start, or in effect in its lowest structure, is missing. Reactions weren't searched for and no barrier was calculated, so a member with no remark on a lower product may be only metastable too. Members can also differ in their cell, as each one's coverage shows, and unlike surfaces in their slab's thickness and in how fully they're ended."], "members": [{"member": "AlMe3", "note": "0.9 per nm²; Al partly bonded to the surface's F at 2.37 Å; counted from the monomer, though its vapour can be largely dimers; its class is unchecked against measurements", "r²SCAN+rVV10": -0.38, "rev-vdW-DF2": -0.33, "RPBE-D3": -0.29, "HSE06-D3": -0.43, "ωB97M-V": -0.39}, {"member": "GaMe3", "note": "0.9 per nm²; no bond to the surface; its class is unchecked against measurements", "r²SCAN+rVV10": -0.34, "rev-vdW-DF2": -0.29, "RPBE-D3": -0.28, "HSE06-D3": -0.39, "ωB97M-V": -0.35}, {"member": "InMe3", "note": "0.9 per nm²; In partly bonded to the surface's F at 2.69 Å; its class is unchecked against measurements", "r²SCAN+rVV10": -0.36, "rev-vdW-DF2": -0.3, "RPBE-D3": -0.3, "HSE06-D3": -0.42, "ωB97M-V": -0.37}], "agreement": {"margin": 0.05, "all methods": {"on_each_member's_sign": {"agree": 3, "disagree": 0}, "on_each_pair's_order": {"agree": 0, "disagree": 0, "too_close_to_tell": 3}}, "rev-vdW-DF2 against r²SCAN+rVV10": {"on_each_member's_sign": {"agree": 3, "disagree": 0}, "on_each_pair's_order": {"agree": 0, "disagree": 0, "too_close_to_tell": 3}, "mean_difference": 0.0533, "mean_absolute_difference_as_percent_of_the_mean_size": 14.8, "mean_absolute_difference_in_changes_between_members_as_percent_of_their_mean_size": null}, "RPBE-D3 against r²SCAN+rVV10": {"on_each_member's_sign": {"agree": 3, "disagree": 0}, "on_each_pair's_order": {"agree": 0, "disagree": 0, "too_close_to_tell": 3}, "mean_difference": 0.07, "mean_absolute_difference_as_percent_of_the_mean_size": 19.4, "mean_absolute_difference_in_changes_between_members_as_percent_of_their_mean_size": null}, "HSE06-D3 against r²SCAN+rVV10": {"on_each_member's_sign": {"agree": 3, "disagree": 0}, "on_each_pair's_order": {"agree": 0, "disagree": 0, "too_close_to_tell": 3}, "mean_difference": -0.0533, "mean_absolute_difference_as_percent_of_the_mean_size": 14.8, "mean_absolute_difference_in_changes_between_members_as_percent_of_their_mean_size": null}, "ωB97M-V against r²SCAN+rVV10": {"on_each_member's_sign": {"agree": 3, "disagree": 0}, "on_each_pair's_order": {"agree": 0, "disagree": 0, "too_close_to_tell": 3}, "mean_difference": -0.01, "mean_absolute_difference_as_percent_of_the_mean_size": 2.8, "mean_absolute_difference_in_changes_between_members_as_percent_of_their_mean_size": null}}}]}